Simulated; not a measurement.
{"property": "segregation of a dopant, solute or vacancy to a planar fault", "host": "Ru", "host_structure": "hcp", "fault": "coherent twin boundary on (1 0 -1 1)", "guest": "Al on a site of Ru", "series": ["Guests on sites of Ru at the coherent twin boundary on (1 0 -1 1) in hcp Ru"], "definition": "A segregation energy is that of the cell with the guest at a site, less that with it at the reference, 8.4 Å from the fault's middle. A negative one means that the fault binds the guest. The crystal is mirrored across the boundary.", "method": "r²SCAN, with plane waves and PAW, in a fixed periodic cell of 252 sites, in which the faults lie 19 Å apart and the guest 9.7 Å from its images. The learned potential PET-MAD, which knows no charge, relaxed 15 starts, with the guest or its neighbours pushed off each site. r²SCAN relaxed every atom, from each ideal site, keeping each start's symmetry. The plane waves faded out smoothly about a cutoff of 450 eV, with Gaussian smearing of 0.2 eV, and energies are taken to zero width. It was relaxed on 4×3×1 k-points, and its energy is on 7×6×1 (generalised). The DFT code's search for lower electronic states ran on each final structure, on the coarser mesh, and included magnetic ones. PBEsol and RPBE repeated the main sites as single points on r²SCAN's structures, at 360 and 360 eV. The structures were scaled by 0.996 for PBEsol and 1.011 for RPBE, which brings the pure host to that functional's own volume. There is no spin–orbit coupling, and no vibration or temperature. Neighbours are listed out to 3.22 Å, or to 1.22 times the nearest one's distance if that is more.", "known_errors": "These segregation energies haven't been checked against measurements. Wider or longer cells, or denser k-meshes, moved the energies of ten substitutional solutes in nonmagnetic elemental metals by 0.005 eV (5%) on average, and at most by 0.02. Larger cells weren't tried in compounds. A search with three times the starts and no symmetry changed one of 13 cases drawn at random, none of them an interstitial, by over 0.01 eV. That was Ni in TiN, by 0.06, which can leave its site in several directions. A metal's expansion is an estimate, corrected by the finer mesh's stress and a guessed stiffness, and can differ by 0.05 Å from its relaxed structure's.", "segregation_energy_on_the_tighter_site_in_the_fault's_middle_plane_eV": {"r2SCAN": -0.422, "PBEsol": -0.422, "RPBE": -0.385}, "agreement": "The methods agree on the sign. They span 0.037, or 9% of their mean size.", "sites": [{"height_ang": 0.0, "segregation_energy_eV": {"r2SCAN": -0.422, "PBEsol": -0.422, "RPBE": -0.385}, "r2SCAN": {"without_the_guest": {"neighbours_ang": "2 Ru at 2.526, 4 Ru at 2.610, 2 Ru at 2.617, 1 Ru at 2.623, 2 Ru at 2.704", "bader_charge_e": 0.0}, "neighbours_ang": "2 Ru at 2.547, 1 Ru at 2.620, 4 Ru at 2.626, 2 Ru at 2.661, 2 Ru at 2.700", "move_off_the_site_ang": 0.05, "bader_charge_e": 2.08, "segregation_on_the_coarser_mesh_eV": -0.449}}, {"height_ang": 0.0, "segregation_energy_eV": {"r2SCAN": 0.027, "PBEsol": 0.009, "RPBE": 0.015}, "r2SCAN": {"without_the_guest": {"neighbours_ang": "2 Ru at 2.617, 1 Ru at 2.623, 2 Ru at 2.704, 4 Ru at 2.726, 4 Ru at 2.886", "bader_charge_e": 0.0}, "neighbours_ang": "2 Ru at 2.617, 1 Ru at 2.642, 2 Ru at 2.721, 4 Ru at 2.763, 4 Ru at 2.907", "move_off_the_site_ang": 0.0, "bader_charge_e": 1.97, "segregation_on_the_coarser_mesh_eV": -0.008}}, {"height_ang": -1.89, "segregation_energy_eV": {"r2SCAN": -0.066}, "r2SCAN": {"without_the_guest": {"neighbours_ang": "3 Ru at 2.609, 1 Ru at 2.675, 2 Ru at 2.685, 2 Ru at 2.704, 2 Ru at 2.716, 2 Ru at 2.726", "bader_charge_e": -0.01}, "neighbours_ang": "1 Ru at 2.583, 2 Ru at 2.632, 2 Ru at 2.685, 1 Ru at 2.695, 2 Ru at 2.724, 2 Ru at 2.752, 2 Ru at 2.765", "move_off_the_site_ang": 0.07, "bader_charge_e": 2.03, "segregation_on_the_coarser_mesh_eV": -0.091}}, {"height_ang": -8.07, "segregation_energy_eV": {"r2SCAN": 0.022}, "r2SCAN": {"without_the_guest": {"neighbours_ang": "6 Ru at 2.642, 6 Ru at 2.705", "bader_charge_e": 0.0}, "neighbours_ang": "4 Ru at 2.667, 2 Ru at 2.671, 4 Ru at 2.720, 2 Ru at 2.725", "move_off_the_site_ang": 0.0, "bader_charge_e": 2.04, "segregation_on_the_coarser_mesh_eV": 0.017}}, {"height_ang": -8.41, "role": "the reference", "stands_at_eV": 0.0, "r2SCAN": {"without_the_guest": {"neighbours_ang": "6 Ru at 2.643, 4 Ru at 2.702, 2 Ru at 2.705", "bader_charge_e": 0.0}, "neighbours_ang": "5 Ru at 2.668, 1 Ru at 2.672, 4 Ru at 2.717, 2 Ru at 2.726", "move_off_the_site_ang": 0.0, "bader_charge_e": 2.04}}], "relaxation_volume_at_the_reference_from_the_cell's_pressure_r2SCAN_ang3": 0.7, "clean_fault_r2SCAN": {"energy_mJ_per_m2": 589, "expansion_along_the_normal_ang": 0.06, "volume_for_each_site_ang3": 13.55}, "perfect_crystal_r2SCAN": {"space_group": "P6_3/mmc (194)", "unstrained_cell_to_which_the_indices_refer": {"a_ang": 2.704, "b_ang": 2.704, "c_ang": 4.263, "alpha": 90.0, "beta": 90.0, "gamma": 120.0}, "bulk_modulus_at_fixed_shape_and_sites_GPa": 338}, "structures_r2SCAN": {"about": "The atoms are those nearest the guest, in Å from it, with z along the fault's normal.", "cell_ang": [[0.0, -9.727, 0.0], [9.465, 4.864, 0.0], [0.0, 0.0, 37.078]], "at_a_height_of_0.0_ang": ["Al 0.000 0.000 0.000", "Ru 0.000 -1.164 -2.265", "Ru 0.000 -1.164 2.265", "Ru 0.000 2.620 0.000", "Ru 1.382 1.152 -1.913", "Ru 1.382 1.152 1.913", "Ru -1.382 1.152 -1.913", "Ru -1.382 1.152 1.913", "Ru 1.324 -2.308 0.000", "Ru -1.324 -2.308 0.000", "Ru 2.700 -0.054 0.000", "Ru -2.700 -0.054 0.000", "Ru 2.700 -1.141 -2.278", "Ru 2.700 -1.141 2.278", "Ru -2.700 -1.141 -2.278", "Ru -2.700 -1.141 2.278", "Ru -2.705 2.564 0.000", "Ru 2.705 2.564 0.000", "Ru 0.000 -3.707 -1.866", "Ru 0.000 -3.707 1.866", "Ru 1.351 -0.022 -4.293", "Ru 1.351 -0.022 4.293", "Ru -1.351 -0.022 -4.293", "Ru -1.351 -0.022 4.293", "Ru 0.000 2.234 -3.964", "Ru 0.000 2.234 3.964", "Ru -1.350 3.724 -2.270", "Ru -1.350 3.724 2.270", "Ru 1.350 3.724 -2.270", "Ru 1.350 3.724 2.270"], "at_the_reference": ["Al 0.000 0.000 0.000", "Ru 1.352 2.271 0.353", "Ru -1.352 2.271 0.353", "Ru -1.352 -1.515 -1.731", "Ru 1.352 -1.515 -1.731", "Ru 0.000 -2.651 0.324", "Ru 0.000 1.149 2.412", "Ru -1.367 -1.122 2.060", "Ru 1.367 -1.122 2.060", "Ru 2.719 -0.002 0.007", "Ru -2.719 -0.002 0.007", "Ru 1.353 1.136 -2.076", "Ru -1.353 1.136 -2.076", "Ru -2.703 -2.612 0.341", "Ru 2.703 -2.612 0.341", "Ru 2.701 1.121 2.392", "Ru -2.701 1.121 2.392", "Ru 0.000 -0.368 -3.762", "Ru 0.000 3.371 -1.714", "Ru 0.000 -3.724 -2.049", "Ru 0.000 3.732 2.039", "Ru 1.352 -0.002 4.440", "Ru -1.352 -0.002 4.440", "Ru -1.353 -3.742 2.393", "Ru 1.353 -3.742 2.393", "Ru 4.057 2.250 0.342", "Ru -2.704 -0.367 -3.766", "Ru 2.704 -0.367 -3.766", "Ru -4.057 2.250 0.342", "Ru -4.058 -1.492 -1.716"]}, "run_times": ["r²SCAN relaxation of the perfect crystal, in the DFT code (2 atoms): 19 s on 8 vCPUs (AMD EPYC).", "a search of a boundary's structures on the learned potential PET-MAD (36 atoms): 39 s on 16 vCPUs (Intel Xeon).", "r²SCAN relaxation of a fault, with single points of it and of the perfect crystal, in the DFT code (36 atoms): 875 s on 16 vCPUs (AMD EPYC).", "a search of a guest's sites and forms on the learned potential PET-MAD (252 atoms): 128 s on 16 vCPUs (AMD EPYC).", "r²SCAN runs of the wide cell without a guest, in the DFT code, 2 runs (252 atoms): 1,273 to 3,319 s each on 16 vCPUs (AMD EPYC 9755, Intel Xeon).", "r²SCAN relaxation and single point of a guest at one site, in the DFT code, 5 runs (252 atoms): 2,798 to 7,107 s each on 32 vCPUs (AMD EPYC, AMD EPYC 9755, Intel Xeon).", "PBEsol search for the perfect crystal's volume, in the DFT code (2 atoms): 7 s on 8 vCPUs (AMD EPYC).", "PBEsol single points on r²SCAN's structures, in the DFT code, 3 runs (252 atoms): 45 to 69 s each on one H100.", "RPBE search for the perfect crystal's volume, in the DFT code (2 atoms): 9 s on 8 vCPUs (AMD EPYC).", "RPBE single points on r²SCAN's structures, in the DFT code, 3 runs (252 atoms): 46 to 48 s each on one H100."]}